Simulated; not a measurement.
{"material": "C2/m HgCdO₂(100) on P6₃mc GaN(10-10)", "family": "junctions of semiconductors and insulators", "design": {"substrate": "GaN", "film": "HgCdO2", "fit": 1}, "method": "One abrupt interface between two stoichiometric slabs in vacuum, at 0 K, with the film strained to the substrate. Indices are on the axes of each space group's standard setting. Each crystal was relaxed beforehand in r²SCAN+rVV10 in VASP. The learned potential PET-MAD ranked its faces and endings, and with D3 chose the arrangement, and but for magnetic metals and some other magnets set the film's thinning and inner displacements and each slab's far face, which DFT holds as they are. r²SCAN+rVV10 in our DFT code (PAW, 480 eV, dipole correction) relaxed up to 6 Å on each side of the interface, and the same atoms of each slab alone, for up to three pairs of endings. The values are those of the pair with the highest work of separation less the cost of its two cuts, which is the potential's less what the bare slabs gain in DFT. Band edges are those of the unstrained bulk crystals in HSE06, plus any spin–orbit shift from r²SCAN in VASP, lined up by the atoms' potentials in each slab's middle, and followed to the interface along any field there.", "check_against_measurements": {"summary": "The valence offsets were compared with published measurements on 103 pairs, whatever face was measured, and the conduction offsets on 40, many of them derived from measured gaps. They were 0.91 and 0.93 eV off (root mean square). Half of the valence offsets were within 0.38 eV, but 19 missed by over 1 eV, and the worst by 3.9 eV. Sorted afterwards, those with a face that is said to be made neutral by a partly filled plane, or with a warning of a field, did no better than predicting no change, and those with a gap of over 6 eV were about 1.2 eV off. The work and the dipole are unchecked. About a fifth of the library was added after this comparison: most of its magnets, ordered alloys and semimetals, every crystal of over 24 atoms, and those with Pr, Nd or a noble gas.", "properties": {"valence offset": {"bar": "missed, with a mean error in a change of 0.92 eV, against a bar of 0.35 and 1.76 for predicting no change", "least_change_taken_as_resolved": "0.95 eV"}, "conduction offset": {"bar": "missed, with a mean error in a change of 0.70 eV, against a bar of 0.35 and 1.42 for predicting no change", "least_change_taken_as_resolved": "0.95 eV"}}}, "known_limit": "Our DFT code often warns that a k-mesh, which is shifted off Γ, lacks the crystal's symmetry. For 107 bulk crystals with that warning, the HSE06 gaps were within 0.1 eV of VASP's. Its effect on the slabs is untested.", "warnings": ["Nothing tests how far the two crystals would react in time, or whether this interface could be grown. Other faces, endings or oxygen contents can give very different values."], "substrate": {"formula": "GaN", "space_group": "P6_3mc", "lattice_lengths_A": [3.182, 3.182, 5.183], "face": "(10-10)", "cells_in_the_ending": 1, "outer_planes_before_relaxing": "GaN, GaN at 0.9 Å, GaN at 2.8 Å", "on_the_relaxed_bare_face": "each element's outermost atom lies at a depth of 0.0 Å for N and 0.2 Å for Ga", "hse06_gap_eV": 3.2, "r2scan_rvv10_gap_without_spin_orbit_coupling_eV": 2.32, "spin_orbit_coupling_included": true, "bare_ionisation_energy_eV": 6.54, "bare_electron_affinity_eV": 3.34}, "film": {"formula": "HgCdO2", "space_group": "C2/m", "lattice_lengths_A": [6.019, 3.463, 6.466], "face": "(100)", "cells_in_the_ending": 1, "outer_planes_before_relaxing": "O, HgCd at 0.7 Å, O at 1.4 Å, O at 2.9 Å", "on_the_relaxed_bare_face": "each element's outermost atom lies at a depth of 0.0 Å for O, 0.6 Å for Hg and 0.7 Å for Cd", "note": "The lattice lengths are the unstrained crystal's, and the bare levels the strained film's.", "hse06_gap_eV": 1.85, "r2scan_rvv10_gap_without_spin_orbit_coupling_eV": 0.79, "spin_orbit_coupling_included": true, "bare_ionisation_energy_eV": 6.59, "bare_electron_affinity_eV": 4.74}, "fit": "3 cells of HgCdO₂(100) on 4 of GaN(10-10), with [001] along [1-210], in 66.0 Å² and 208 atoms; the film is strained by −0.2% and −1.6% in the plane and +1.8% along its normal", "values": {"valence_offset_eV": 0.49, "conduction_offset_eV": -0.86, "work_of_separation_J_per_m2": 0.98, "shortest_distance_across_A": 1.47, "interface_dipole_eV": 0.54, "alignment": "straddling (type I), with the lower conduction edge in HgCdO₂ and the higher valence edge in HgCdO₂"}, "standard_errors": {}, "definitions": {"valence_offset_eV": "The film's valence edge less the substrate's.", "conduction_offset_eV": "The film's conduction edge less the substrate's.", "work_of_separation_J_per_m2": "The energy to part the interface into two relaxed slabs, with the film still strained.", "shortest_distance_across_A": "The shortest distance between an atom of the substrate and one of the film.", "interface_dipole_eV": "How far joining raises the film's levels against the substrate's, from where a common vacuum level puts them."}, "search": ["the learned potential PET-MAD, with D3's dispersion, relaxed 32 placings, and has a work of separation of 1.15 J/m² for this one", "GaN ends, before relaxing and in one cell of its face, in GaN, GaN at 0.9 Å, GaN at 2.8 Å", "HgCdO₂ ends, before relaxing and in one cell of its face, in O, HgCd at 0.7 Å, O at 1.4 Å, O at 2.9 Å"], "other_endings": [], "bonding": "shortest distance across 1.47 Å (O–N, the film's atom first); contacts within 1.17 times their covalent radii and 0.7 Å of both atoms' shortest: O–N 1.5 per nm² at 1.47 Å, O–Ga 3.0 per nm² at 1.87–1.88 Å, Cd–N 1.5 per nm² at 2.45 Å", "structure": {"cell_A": [[6.365, 0.0, 0.0], [0.0, 10.366, 0.0], [0.0, 0.0, 56.0]], "symbols": "Ga N Ga N Ga N Ga N Ga N Ga N Ga N Ga N Ga N Ga N Ga N Ga N Ga N Ga N Ga N Ga N Ga N Ga N Ga N Ga N Ga N Ga N Ga N Ga N Ga N Ga N Ga N Ga N Ga N Ga N Ga N Ga N Ga N Ga N Ga N Ga N Ga N Ga N Ga N Ga N Ga N Ga N Ga N Ga N Ga N Ga N Ga N Ga N Ga N Ga N Ga N Ga N Ga N Ga N Ga N Ga N O Hg Cd O O Hg Cd O O Hg Cd O O Hg Cd O O Hg Cd O O Hg Cd O O Hg Cd O O Hg Cd O O Hg Cd O O Hg Cd O O Hg Cd O O Hg Cd O O Hg Cd O O Hg Cd O O Hg Cd O O Hg Cd O O Hg Cd O O Hg Cd O O Hg Cd O O Hg Cd O O Hg Cd O O Hg Cd O O Hg Cd O O Hg Cd O", "substrate_atoms": 112, "positions_from_the_learned_potential_A": [[3.18, 5.01, 7.7], [3.18, 3.22, 7.43], [1.59, 2.61, 8.24], [1.59, 0.66, 8.31], [1.59, 5.16, 10.21], [1.59, 3.22, 10.16], [0.0, 2.61, 11.07], [6.36, 0.65, 11.08], [3.18, 5.18, 12.92], [3.18, 3.23, 12.92], [1.59, 2.59, 13.83], [1.59, 0.64, 13.83], [1.59, 5.18, 15.67], [1.59, 3.23, 15.67], [0.0, 2.59, 16.59], [0.0, 0.64, 16.59], [3.18, 5.18, 18.43], [3.18, 3.23, 18.43], [1.59, 2.59, 19.35], [1.59, 0.64, 19.35], [1.6, 5.19, 21.18], [1.58, 3.23, 21.18], [6.35, 2.58, 22.05], [6.36, 0.63, 22.14], [3.21, 5.2, 23.98], [3.16, 3.25, 23.88], [1.58, 2.47, 24.54], [1.61, 0.64, 24.87], [3.18, 10.2, 7.7], [3.18, 8.41, 7.43], [1.59, 7.79, 8.24], [1.59, 5.84, 8.31], [1.59, 10.35, 10.21], [1.59, 8.41, 10.16], [0.0, 7.79, 11.07], [6.36, 5.83, 11.08], [3.18, 10.37, 12.92], [3.18, 8.41, 12.92], [1.59, 7.77, 13.83], [1.59, 5.82, 13.83], [1.59, 10.37, 15.67], [1.59, 8.41, 15.67], [0.0, 7.77, 16.59], [0.0, 5.82, 16.59], [3.18, 10.37, 18.43], [3.18, 8.41, 18.43], [1.59, 7.77, 19.35], [1.59, 5.82, 19.35], [1.59, 0.0, 21.18], [1.58, 8.42, 21.2], [6.35, 7.77, 22.08], [0.01, 5.83, 22.08], [3.15, 10.35, 23.92], [3.18, 8.42, 23.95], [1.57, 7.62, 24.57], [1.61, 5.8, 24.86], [6.36, 5.01, 7.7], [0.0, 3.22, 7.43], [4.78, 2.61, 8.24], [4.77, 0.66, 8.31], [4.77, 5.16, 10.21], [4.77, 3.22, 10.16], [3.18, 2.61, 11.07], [3.18, 0.65, 11.08], [6.36, 5.18, 12.92], [6.36, 3.23, 12.92], [4.77, 2.59, 13.83], [4.77, 0.64, 13.83], [4.77, 5.18, 15.67], [4.77, 3.23, 15.67], [3.18, 2.59, 16.59], [3.18, 0.64, 16.59], [6.36, 5.18, 18.43], [6.36, 3.23, 18.43], [4.77, 2.59, 19.35], [4.77, 0.64, 19.35], [4.78, 5.2, 21.18], [4.78, 3.24, 21.18], [3.19, 2.59, 22.03], [3.19, 0.64, 22.1], [0.04, 5.19, 23.93], [6.36, 3.23, 23.93], [4.74, 2.68, 24.78], [4.76, 0.71, 24.83], [6.36, 10.2, 7.7], [0.0, 8.41, 7.43], [4.78, 7.79, 8.24], [4.77, 5.84, 8.31], [4.77, 10.35, 10.21], [4.77, 8.41, 10.16], [3.18, 7.79, 11.07], [3.18, 5.83, 11.08], [6.36, 10.37, 12.92], [6.36, 8.41, 12.92], [4.77, 7.77, 13.83], [4.77, 5.82, 13.83], [4.77, 10.37, 15.67], [4.77, 8.41, 15.67], [3.18, 7.77, 16.59], [3.18, 5.82, 16.59], [6.36, 10.37, 18.43], [6.36, 8.41, 18.43], [4.77, 7.77, 19.35], [4.77, 5.82, 19.35], [4.78, 0.0, 21.17], [4.77, 8.42, 21.19], [3.19, 7.76, 22.06], [3.19, 5.82, 22.11], [0.03, 10.36, 23.99], [6.32, 8.43, 24.02], [4.72, 7.62, 24.81], [4.84, 5.74, 24.83], [5.83, 9.06, 48.57], [1.33, 9.06, 47.96], [4.63, 0.42, 47.87], [3.21, 9.06, 47.34], [5.1, 0.43, 45.65], [0.57, 0.42, 44.96], [3.74, 9.06, 45.04], [2.41, 0.41, 44.29], [4.45, 9.15, 42.85], [6.26, 9.01, 42.08], [3.08, 0.37, 42.08], [1.7, 8.86, 41.3], [3.71, 0.51, 39.88], [5.52, 0.37, 39.11], [2.34, 9.01, 39.11], [0.96, 0.23, 38.34], [2.97, 9.15, 36.91], [4.78, 9.01, 36.14], [1.6, 0.37, 36.14], [0.22, 8.86, 35.37], [2.23, 0.51, 33.94], [4.04, 0.37, 33.17], [0.86, 9.01, 33.17], [5.85, 0.23, 32.4], [1.53, 8.91, 30.94], [3.38, 8.96, 30.27], [0.26, 0.34, 30.35], [5.24, 9.0, 29.6], [1.0, 0.31, 28.11], [2.8, 0.33, 27.14], [6.01, 9.05, 27.56], [4.76, 0.34, 26.27], [5.83, 5.61, 48.57], [1.33, 5.6, 47.96], [4.63, 7.33, 47.87], [3.21, 5.6, 47.34], [5.1, 7.34, 45.65], [0.57, 7.33, 44.96], [3.74, 5.6, 45.04], [2.41, 7.32, 44.29], [4.45, 5.69, 42.85], [6.26, 5.55, 42.08], [3.08, 7.28, 42.08], [1.7, 5.41, 41.3], [3.71, 7.42, 39.88], [5.52, 7.28, 39.11], [2.34, 5.55, 39.11], [0.96, 7.14, 38.34], [2.97, 5.69, 36.91], [4.78, 5.55, 36.14], [1.6, 7.28, 36.14], [0.22, 5.41, 35.37], [2.23, 7.42, 33.94], [4.04, 7.28, 33.17], [0.86, 5.55, 33.17], [5.85, 7.14, 32.4], [1.54, 5.52, 30.9], [3.34, 5.5, 30.08], [0.15, 7.19, 30.23], [5.15, 5.47, 29.25], [0.76, 7.14, 27.92], [2.63, 7.41, 27.35], [5.75, 5.5, 27.03], [4.49, 7.77, 26.68], [5.83, 2.15, 48.57], [1.33, 2.15, 47.96], [4.63, 3.88, 47.87], [3.21, 2.15, 47.34], [5.1, 3.88, 45.65], [0.57, 3.87, 44.96], [3.74, 2.15, 45.04], [2.41, 3.87, 44.29], [4.45, 2.24, 42.85], [6.26, 2.1, 42.08], [3.08, 3.82, 42.08], [1.7, 1.95, 41.3], [3.71, 3.97, 39.88], [5.52, 3.82, 39.11], [2.34, 2.09, 39.11], [0.96, 3.68, 38.34], [2.97, 2.24, 36.91], [4.78, 2.1, 36.14], [1.6, 3.82, 36.14], [0.22, 1.95, 35.37], [2.23, 3.97, 33.94], [4.04, 3.82, 33.17], [0.86, 2.09, 33.17], [5.85, 3.68, 32.4], [1.54, 2.13, 30.92], [3.38, 2.08, 30.25], [0.16, 3.85, 30.23], [5.25, 2.04, 29.59], [0.84, 3.89, 27.83], [2.69, 3.64, 27.19], [6.05, 1.99, 27.57], [4.58, 3.31, 26.54]], "relaxed_positions_A": [[3.18, 5.01, 7.7], [3.18, 3.22, 7.43], [1.59, 2.61, 8.24], [1.59, 0.66, 8.31], [1.59, 5.16, 10.21], [1.59, 3.22, 10.16], [0.0, 2.61, 11.07], [6.36, 0.65, 11.08], [3.18, 5.18, 12.92], [3.18, 3.23, 12.92], [1.59, 2.59, 13.83], [1.59, 0.64, 13.83], [1.59, 5.18, 15.67], [1.59, 3.23, 15.67], [0.0, 2.59, 16.59], [0.0, 0.64, 16.59], [3.18, 5.18, 18.43], [3.18, 3.23, 18.43], [1.59, 2.59, 19.35], [1.59, 0.64, 19.35], [1.6, 5.19, 21.19], [1.58, 3.23, 21.18], [6.35, 2.58, 22.07], [6.36, 0.63, 22.09], [3.21, 5.2, 24.01], [3.14, 3.26, 23.88], [1.57, 2.45, 24.56], [1.6, 0.64, 24.83], [3.18, 10.2, 7.7], [3.18, 8.41, 7.43], [1.59, 7.79, 8.24], [1.59, 5.84, 8.31], [1.59, 10.35, 10.21], [1.59, 8.41, 10.16], [0.0, 7.79, 11.07], [6.36, 5.83, 11.08], [3.18, 10.37, 12.92], [3.18, 8.41, 12.92], [1.59, 7.77, 13.83], [1.59, 5.82, 13.83], [1.59, 10.37, 15.67], [1.59, 8.41, 15.67], [0.0, 7.77, 16.59], [0.0, 5.82, 16.59], [3.18, 10.37, 18.43], [3.18, 8.41, 18.43], [1.59, 7.77, 19.35], [1.59, 5.82, 19.35], [1.59, 0.0, 21.19], [1.58, 8.41, 21.2], [6.34, 7.77, 22.09], [0.01, 5.83, 22.08], [3.16, 10.37, 23.98], [3.18, 8.42, 23.95], [1.56, 7.64, 24.58], [1.61, 5.82, 24.84], [6.36, 5.01, 7.7], [0.0, 3.22, 7.43], [4.78, 2.61, 8.24], [4.77, 0.66, 8.31], [4.77, 5.16, 10.21], [4.77, 3.22, 10.16], [3.18, 2.61, 11.07], [3.18, 0.65, 11.08], [6.36, 5.18, 12.92], [6.36, 3.23, 12.92], [4.77, 2.59, 13.83], [4.77, 0.64, 13.83], [4.77, 5.18, 15.67], [4.77, 3.23, 15.67], [3.18, 2.59, 16.59], [3.18, 0.64, 16.59], [6.36, 5.18, 18.43], [6.36, 3.23, 18.43], [4.77, 2.59, 19.35], [4.77, 0.64, 19.35], [4.78, 5.2, 21.19], [4.77, 3.24, 21.18], [3.18, 2.58, 22.05], [3.19, 0.64, 22.1], [0.04, 5.19, 23.95], [6.35, 3.24, 23.93], [4.72, 2.67, 24.8], [4.79, 0.72, 24.74], [6.36, 10.2, 7.7], [0.0, 8.41, 7.43], [4.78, 7.79, 8.24], [4.77, 5.84, 8.31], [4.77, 10.35, 10.21], [4.77, 8.41, 10.16], [3.18, 7.79, 11.07], [3.18, 5.83, 11.08], [6.36, 10.37, 12.92], [6.36, 8.41, 12.92], [4.77, 7.77, 13.83], [4.77, 5.82, 13.83], [4.77, 10.37, 15.67], [4.77, 8.41, 15.67], [3.18, 7.77, 16.59], [3.18, 5.82, 16.59], [6.36, 10.37, 18.43], [6.36, 8.41, 18.43], [4.77, 7.77, 19.35], [4.77, 5.82, 19.35], [4.77, 0.0, 21.18], [4.77, 8.42, 21.18], [3.19, 7.76, 22.08], [3.19, 5.82, 22.11], [0.03, 10.37, 23.97], [6.31, 8.43, 24.0], [4.72, 7.65, 24.86], [4.84, 5.76, 24.83], [5.67, 9.06, 48.68], [1.17, 9.06, 48.08], [4.47, 0.42, 47.99], [3.05, 9.06, 47.46], [4.94, 0.43, 45.77], [0.41, 0.42, 45.08], [3.58, 9.06, 45.16], [2.25, 0.41, 44.41], [4.29, 9.15, 42.97], [6.1, 9.01, 42.2], [2.92, 0.37, 42.19], [1.54, 8.87, 41.42], [3.55, 0.51, 40.0], [5.36, 0.37, 39.23], [2.18, 9.01, 39.23], [0.8, 0.23, 38.46], [2.81, 9.15, 37.03], [4.62, 9.01, 36.26], [1.44, 0.37, 36.26], [0.06, 8.87, 35.49], [2.07, 0.51, 34.06], [3.88, 0.37, 33.29], [0.7, 9.01, 33.29], [5.69, 0.23, 32.52], [1.38, 8.89, 31.13], [3.24, 8.89, 30.46], [0.1, 0.33, 30.44], [5.1, 8.87, 29.78], [0.69, 0.31, 28.31], [2.99, 0.37, 27.93], [5.83, 9.1, 27.66], [4.9, 0.31, 26.15], [5.67, 5.61, 48.68], [1.17, 5.6, 48.08], [4.47, 7.34, 47.99], [3.05, 5.61, 47.46], [4.94, 7.34, 45.77], [0.41, 7.33, 45.08], [3.58, 5.6, 45.16], [2.25, 7.32, 44.41], [4.29, 5.7, 42.97], [6.1, 5.56, 42.2], [2.92, 7.28, 42.19], [1.54, 5.41, 41.42], [3.55, 7.42, 40.0], [5.36, 7.28, 39.23], [2.18, 5.55, 39.23], [0.8, 7.14, 38.46], [2.81, 5.7, 37.03], [4.62, 5.56, 36.26], [1.44, 7.28, 36.26], [0.06, 5.41, 35.49], [2.07, 7.42, 34.06], [3.88, 7.28, 33.29], [0.7, 5.55, 33.29], [5.69, 7.14, 32.52], [1.43, 5.51, 31.01], [3.23, 5.49, 30.15], [0.05, 7.17, 30.32], [5.04, 5.47, 29.32], [0.69, 7.17, 27.99], [2.56, 7.46, 27.4], [5.69, 5.49, 27.1], [4.45, 7.71, 26.73], [5.67, 2.15, 48.68], [1.17, 2.15, 48.08], [4.47, 3.88, 47.99], [3.05, 2.15, 47.46], [4.94, 3.88, 45.77], [0.41, 3.87, 45.08], [3.58, 2.15, 45.16], [2.25, 3.87, 44.41], [4.29, 2.24, 42.97], [6.1, 2.1, 42.2], [2.92, 3.82, 42.19], [1.54, 1.96, 41.42], [3.55, 3.97, 40.0], [5.36, 3.83, 39.23], [2.18, 2.1, 39.23], [0.8, 3.68, 38.46], [2.81, 2.24, 37.03], [4.62, 2.1, 36.26], [1.44, 3.82, 36.26], [0.06, 1.96, 35.49], [2.07, 3.97, 34.06], [3.88, 3.83, 33.29], [0.7, 2.1, 33.29], [5.69, 3.68, 32.52], [1.4, 2.14, 31.13], [3.26, 2.14, 30.46], [0.08, 3.85, 30.32], [5.13, 2.16, 29.78], [0.74, 3.83, 27.88], [2.59, 3.56, 27.23], [5.8, 1.91, 27.67], [4.51, 3.33, 26.54]], "largest_force_eV_per_A": 0.014}, "run_times": ["structure search with the learned potential PET-MAD and D3 (208 atoms): 403 s on 16 vCPUs (Intel Xeon).", "r²SCAN+rVV10 potentials and edges of a bulk crystal in our DFT code, 2 runs (4 atoms): 4 to 6 s each on 16 vCPUs (AMD EPYC, Intel Xeon).", "HSE06 band edges of a bulk crystal in our DFT code, 2 runs (4 atoms): 6 to 9 s each on 16 vCPUs (AMD EPYC, Intel Xeon).", "r²SCAN+rVV10 relaxation of a slab in our DFT code, 3 runs (96 to 208 atoms): 75 to 1,546 s each on 16 vCPUs (AMD EPYC).", "r²SCAN+rVV10 single point of a slab in our DFT code, 3 runs (96 to 208 atoms): 40 to 370 s each on 16 vCPUs (AMD EPYC, Intel Xeon)."]}